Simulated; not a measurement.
{"formula": "Ti5Ni7", "space_group": "P-3m1", "property": "magnetic ground state among collinear orders", "method": {"name": "r²SCAN", "program": "dft", "known_error": "On metals with no moment on V to Ni or in an f shell in our tests, it told rightly whether a magnet has a net moment or is an antiferromagnet in 4 of 7, gave moments to 7 of 18 that have no magnetic order, and made weak magnets' moments several times too large. Its competing phases and elements may have used any of our builds. Put on one zero, their energies agreed within 0.13 meV per atom in nine of ten, but about one magnetic run in fifty ended in another state."}, "notes": ["The moments are spins alone, and a site's is that within a sphere whose radius is about 0.4 of its atom's shortest bond.", "A label such as Ti2 counts that element's sites, in the structure's order.", "r²SCAN can give a metal moments that are too large, or that the real one lacks, and can choose the wrong order."], "caution": "Some of these results are doubtful; see the notes after them.", "structure": {"cell": {"a": 4.802, "c": 7.689}, "sites": [["Ti", "1a", 0, 0, 0], ["Ti", "2d", "1/3", "2/3", 0.0616], ["Ti", "2d", "1/3", "2/3", 0.4238], ["Ni", "1b", 0, 0, 0.5], ["Ni", "6i", 0.1707, 0.8293, 0.747]], "relaxed_in": "r²SCAN", "starting_structure": "a guess, made by putting other elements into another crystal's structure, and relaxing or resizing it with learned potentials"}, "values": {"magnetic_order": "antiferromagnetic", "kind_of_order_is_decided_in_this_method": false, "net_moment_μB_per_formula_unit": 0.0, "site_moments_μB": {"Ti2": [0.54, -0.54], "Ti3": [0.38, -0.38], "Ni2": [0.05, -0.05, 0.0]}, "list_of_orders": [{"order": "the ground state's order (spins opposed in 1/3 of the Ti2–Ti2 pairs at 2.93 Å and 2/3 of the Ti3–Ti3 pairs at 3.01 Å)", "energy_meV_per_magnetic_atom": -0.8}, {"order": "parallel spins (0.2 μB on Ni)", "energy_meV_per_magnetic_atom": 0}, {"order": "spins opposed in none of the Ti2–Ti2 pairs at 2.93 Å and all of the Ti3–Ti3 pairs at 3.01 Å", "energy_meV_per_magnetic_atom": 4.4}]}, "ground_state": {"method": "r²SCAN", "program": "dft", "energy_above_hull_meV_per_atom": 82}, "notes_on_the_results": {"notes": ["By their coarse meshes of k-points, the list's energies can be several meV off.", "The magnetic order is undecided, since the lowest states are too close to rank with confidence. One of them has a net moment of 2.3 μB per formula unit, and the values are for another. Spins are parallel out to 2.78 Å, and opposed in 1/3 of the Ti2–Ti2 pairs at 2.93 Å and in 2/3 of the Ti3–Ti3 pairs at 3.01 Å.", "This is the lowest state found from 23 collinear starts. The list's distances and energies, per magnetic atom, are from rougher runs with fewer k-points, on the structure relaxed from parallel spins. With the two compared states relaxed and with the full k-points, this state lies 1.2 meV per magnetic atom below parallel spins. The list leaves out further states, from +6.7 up. The atoms that count as magnetic here are 4/5 of the Ti."]}}